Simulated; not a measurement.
{"material": "F-43m InAs(110) on Pnma LaCrO₃(001)", "family": "junctions of semiconductors and insulators", "design": {"substrate": "LaCrO3", "film": "InAs", "fit": 1}, "method": "One abrupt interface between two stoichiometric slabs in vacuum, at 0 K, with the film strained to the substrate. Indices are on the axes of each space group's standard setting. Each crystal was relaxed beforehand in r²SCAN+rVV10 in VASP. The learned potential PET-MAD ranked its faces and endings, and with D3 chose the arrangement, and but for magnetic metals and some other magnets set the film's thinning and inner displacements and each slab's far face, which DFT holds as they are. r²SCAN+rVV10 in our DFT code (PAW, 480 eV, dipole correction) relaxed up to 6 Å on each side of the interface, and the same atoms of each slab alone, for up to three pairs of endings. The values are those of the pair with the highest work of separation less the cost of its two cuts, which is the potential's less what the bare slabs gain in DFT. Band edges are those of the unstrained bulk crystals in HSE06, plus any spin–orbit shift from r²SCAN in VASP, lined up by the atoms' potentials in each slab's middle, and followed to the interface along any field there.", "check_against_measurements": {"summary": "The valence offsets were compared with published measurements on 103 pairs, whatever face was measured, and the conduction offsets on 40, many of them derived from measured gaps. They were 0.91 and 0.93 eV off (root mean square). Half of the valence offsets were within 0.38 eV, but 19 missed by over 1 eV, and the worst by 3.9 eV. Sorted afterwards, those with a face that is said to be made neutral by a partly filled plane, or with a warning of a field, did no better than predicting no change, and those with a gap of over 6 eV were about 1.2 eV off. The work and the dipole are unchecked. About a fifth of the library was added after this comparison: most of its magnets, ordered alloys and semimetals, every crystal of over 24 atoms, and those with Pr, Nd or a noble gas.", "properties": {"valence offset": {"bar": "missed, with a mean error in a change of 0.92 eV, against a bar of 0.35 and 1.76 for predicting no change", "least_change_taken_as_resolved": "0.95 eV"}, "conduction offset": {"bar": "missed, with a mean error in a change of 0.70 eV, against a bar of 0.35 and 1.42 for predicting no change", "least_change_taken_as_resolved": "0.95 eV"}}}, "known_limit": "Our DFT code often warns that a k-mesh, which is shifted off Γ, lacks the crystal's symmetry. For 107 bulk crystals with that warning, the HSE06 gaps were within 0.1 eV of VASP's. Its effect on the slabs is untested.", "warnings": ["HSE06 can miss a magnet's gap by over 1 eV. It makes those of iron(III)'s and chromium(III)'s oxides too wide, and those of manganese(II)'s compounds too narrow.", "Nothing tests how far the two crystals would react in time, or whether this interface could be grown. Other faces, endings or oxygen contents can give very different values."], "caution": "Some of these results are doubtful; see the notes after them.", "substrate": {"formula": "LaCrO3", "space_group": "Pnma", "lattice_lengths_A": [5.47, 7.74, 5.513], "face": "(001)", "cells_in_the_ending": 1, "outer_planes_before_relaxing": "O₂, O at 1.1 Å, La₂Cr₂ at 1.5 Å, O at 1.9 Å (the cut goes through a plane of O₄, and leaves it partly filled, with O₂)", "on_the_relaxed_bare_face": "each element's outermost atom lies at a depth of 0.0 Å for O, 0.9 Å for La and 1.0 Å for Cr", "space_group_note": "The group is that without the spins. The cell was relaxed in a magnetic order of lower symmetry.", "hse06_gap_eV": 4.41, "r2scan_rvv10_gap_without_spin_orbit_coupling_eV": 2.45, "spin_orbit_coupling_included": false, "bare_ionisation_energy_eV": 6.42, "bare_electron_affinity_eV": 2.01}, "film": {"formula": "InAs", "space_group": "F-43m", "lattice_lengths_A": [6.088, 6.088, 6.088], "face": "(110)", "cells_in_the_ending": 1, "outer_planes_before_relaxing": "InAs, InAs at 2.2 Å", "on_the_relaxed_bare_face": "each element's outermost atom lies at a depth of 0.0 Å for As and 0.7 Å for In", "note": "The lattice lengths are the unstrained crystal's, and the bare levels the strained film's.", "hse06_gap_eV": 0.29, "r2scan_rvv10_gap_without_spin_orbit_coupling_eV": 0.12, "spin_orbit_coupling_included": true, "bare_ionisation_energy_eV": 5.21, "bare_electron_affinity_eV": 4.92}, "fit": "3 cells of InAs(110) on 2 of LaCrO₃(001), with [1-1-2] along [010], in 84.7 Å² and 206 atoms; the film is strained by +3.8% and +3.8% in the plane and −2.5% along its normal", "values": {"valence_offset_eV": 1.71, "conduction_offset_eV": -2.4, "work_of_separation_J_per_m2": 0.97, "shortest_distance_across_A": 2.15, "interface_dipole_eV": 0.51, "alignment": "straddling (type I), with the lower conduction edge in InAs and the higher valence edge in InAs"}, "standard_errors": {}, "definitions": {"valence_offset_eV": "The film's valence edge less the substrate's.", "conduction_offset_eV": "The film's conduction edge less the substrate's.", "work_of_separation_J_per_m2": "The energy to part the interface into two relaxed slabs, with the film still strained.", "shortest_distance_across_A": "The shortest distance between an atom of the substrate and one of the film.", "interface_dipole_eV": "How far joining raises the film's levels against the substrate's, from where a common vacuum level puts them."}, "search": ["the learned potential PET-MAD, with D3's dispersion, relaxed 48 placings of 2 pairs of endings, and has a work of separation of 0.96 J/m² for this one", "LaCrO₃ ends, before relaxing and in one cell of its face, in O₂, O at 1.1 Å, La₂Cr₂ at 1.5 Å, O at 1.9 Å (the cut goes through a plane of O₄, and leaves it partly filled, with O₂)", "InAs ends, before relaxing and in one cell of its face, in InAs, InAs at 2.2 Å", "the potential has no spin, and was given Ga in place of Cr"], "other_endings": ["in the same DFT with LaCrO₃ ending in O₂, O at 0.9 Å, La₂Cr₂ at 1.2 Å, O at 1.6 Å (the cut goes through a plane of O₄, and leaves it partly filled, with O₂), which ranks 0.31 J/m² behind: valence offset +1.75 eV, conduction offset −2.37 eV, dipole +0.70 eV and work of separation 0.75 J/m², with a bare ionisation energy of 6.26 eV for LaCrO₃ and In–O nearest across (its joined cell's furthest atom, of O, moved 0.66 Å)"], "bonding": "shortest distance across 2.15 Å (In–O, the film's atom first); contacts within 1.17 times their covalent radii and 0.7 Å of both atoms' shortest: In–O 3.5 per nm² at 2.15–2.30 Å, As–Cr 2.4 per nm² at 2.77–2.81 Å, As–La 3.5 per nm² at 3.01–3.41 Å", "magnetism": ["bulk LaCrO₃ is antiferromagnetic, with 2.7 µB on Cr, which came lowest from 4 collinear starts in VASP's r²SCAN before it was relaxed, by 28 meV for each magnetic atom; longer and non-collinear orders weren't tried, and the real crystal's may differ", "in our DFT code's spheres, which differ from VASP's, its magnetic atoms nearest the interface have 2.2 to 2.3 µB on Cr, against 2.2 µB on Cr at the bare face; inside the slab they have 2.3 µB on Cr", "LaCrO₃'s cells are counted as magnetic ones, and its slab's moments needn't cancel", "LaCrO₃'s edges leave out spin–orbit coupling", "with spins started as in the bulk, the joined cell has 0.0 µB, and its parts 0.0"], "moments_of_the_structures_atoms_bohr_magnetons": [0.03, -0.05, 0.02, -0.0, 2.19, -2.18, -0.0, 0.04, -0.05, 0.0, 0.0, -0.04, 0.01, -0.0, -2.26, 2.28, 0.0, 0.02, 0.01, 0.01, 0.0, -0.0, -0.0, 0.0, 2.28, -2.32, 0.0, -0.0, -0.0, -0.0, 0.0, 0.0, 0.0, -0.0, -2.32, 2.32, -0.0, 0.0, -0.0, 0.01, -0.0, -0.0, -0.0, 0.0, 2.3, -2.31, -0.0, -0.0, -0.0, -0.0, -0.0, 0.0, 0.0, -0.0, -2.3, 2.31, 0.0, 0.0, -0.0, -0.01, -0.0, 0.01, 0.01, 0.0, 2.21, -2.27, 0.0, -0.0, -0.01, 0.02, 0.03, -0.05, 0.02, -0.0, 2.19, -2.18, -0.0, 0.04, -0.05, 0.0, 0.0, -0.04, 0.01, -0.0, -2.26, 2.28, 0.0, 0.02, 0.01, 0.01, 0.0, -0.0, -0.0, 0.0, 2.28, -2.32, 0.0, -0.0, -0.0, -0.0, -0.0, 0.0, 0.0, -0.0, -2.32, 2.32, -0.0, 0.0, 0.0, 0.0, 0.0, -0.01, -0.0, 0.0, 2.29, -2.31, 0.0, -0.0, -0.0, 0.0, -0.0, 0.0, 0.0, 0.0, -2.29, 2.3, -0.0, 0.0, 0.01, 0.0, 0.0, -0.01, -0.01, -0.0, 2.3, -2.22, -0.0, 0.0, -0.04, 0.01, 0.0, 0.0, 0.0, -0.0, 0.0, 0.0, 0.0, -0.0, 0.0, 0.0, 0.0, 0.0, 0.0, 0.0, 0.0, -0.0, -0.0, 0.0, 0.0, 0.0, 0.0, 0.0, -0.0, 0.0, 0.0, 0.0, -0.0, 0.0, 0.0, 0.0, -0.0, 0.0, 0.0, 0.0, -0.0, 0.0, 0.0, 0.0, 0.0, 0.0, 0.0, 0.0, -0.0, 0.02, -0.0, -0.0, -0.0, 0.0, -0.0, -0.0, -0.0, 0.0, -0.0, -0.0, -0.0, -0.0, -0.0, -0.0, -0.0, 0.0, -0.0, -0.0, -0.0, -0.0, -0.0, -0.02], "structure": {"cell_A": [[0.0, 7.74, 0.0], [-10.94, 0.0, 0.0], [0.0, 0.0, 56.0]], "symbols": "O O O La Cr Cr La O O O O O O La Cr Cr La O O O O O O La Cr Cr La O O O O O O La Cr Cr La O O O O O O La Cr Cr La O O O O O O La Cr Cr La O O O O O O La Cr Cr La O O O O O O La Cr Cr La O O O O O O La Cr Cr La O O O O O O La Cr Cr La O O O O O O La Cr Cr La O O O O O O La Cr Cr La O O O O O O La Cr Cr La O O O O O O La Cr Cr La O O O In As In As In As In As In As In As In As In As In As In As In As In As In As In As In As In As In As In As In As In As In As In As In As In As In As In As In As In As In As In As In As In As In As", "substrate_atoms": 140, "positions_from_the_learned_potential_A": [[-2.02, 3.74, 7.24], [-3.82, 0.0, 7.22], [-5.35, 5.61, 7.9], [-2.85, 1.83, 8.27], [-5.86, 3.85, 8.22], [-5.33, 7.61, 8.28], [-2.91, 5.69, 8.19], [-10.9, 2.01, 8.41], [-1.52, 7.51, 9.16], [-1.26, 4.1, 9.86], [-4.32, 7.55, 9.92], [-4.05, 4.06, 9.72], [-2.7, 1.89, 10.69], [-0.05, 5.77, 11.04], [-2.72, 3.86, 11.07], [-2.76, 0.0, 11.09], [-5.42, 2.0, 11.01], [-2.67, 5.84, 11.4], [-1.2, 0.26, 12.24], [-1.28, 3.57, 12.41], [-3.97, 0.29, 12.58], [-3.97, 3.58, 12.58], [-5.43, 5.8, 13.44], [-2.62, 1.94, 13.8], [-5.47, 3.87, 13.82], [-5.47, 0.0, 13.82], [-2.85, 5.8, 13.85], [-0.04, 1.94, 14.21], [-1.5, 7.45, 15.07], [-1.5, 4.16, 15.07], [-4.23, 7.45, 15.33], [-4.23, 4.16, 15.33], [-2.78, 1.94, 16.2], [-0.11, 5.8, 16.55], [-2.74, 3.87, 16.58], [-2.74, 0.0, 16.58], [-5.36, 1.94, 16.61], [-2.69, 5.8, 16.96], [-1.24, 0.29, 17.83], [-1.24, 3.58, 17.83], [-3.97, 0.29, 18.09], [-3.97, 3.58, 18.09], [-5.43, 5.8, 18.95], [-2.62, 1.94, 19.31], [-5.47, 3.87, 19.34], [-5.47, 0.0, 19.34], [-2.85, 5.8, 19.36], [-0.04, 1.94, 19.72], [-1.55, 7.45, 20.54], [-1.38, 4.13, 20.76], [-4.29, 7.52, 20.93], [-4.11, 4.17, 20.72], [-2.71, 1.93, 21.76], [-0.05, 5.79, 22.12], [-2.77, 3.87, 22.13], [-2.74, 0.01, 22.1], [-5.46, 1.91, 22.08], [-2.83, 5.83, 22.48], [-1.2, 0.18, 23.22], [-1.52, 3.75, 23.71], [-3.96, 0.31, 23.96], [-4.25, 3.5, 23.3], [-5.52, 5.72, 24.53], [-2.65, 2.07, 25.1], [-5.29, 3.84, 24.84], [-5.59, 7.67, 24.93], [-2.76, 5.82, 24.89], [-10.92, 1.98, 25.03], [-1.59, 7.72, 25.99], [-3.71, 3.98, 25.88], [-7.49, 3.74, 7.24], [-9.29, 0.0, 7.22], [-10.82, 5.61, 7.9], [-8.32, 1.83, 8.27], [-0.39, 3.85, 8.22], [-10.8, 7.61, 8.28], [-8.38, 5.69, 8.19], [-5.43, 2.01, 8.41], [-6.99, 7.51, 9.16], [-6.73, 4.1, 9.86], [-9.79, 7.55, 9.92], [-9.52, 4.06, 9.72], [-8.17, 1.89, 10.69], [-5.52, 5.77, 11.04], [-8.19, 3.86, 11.07], [-8.23, 0.0, 11.09], [-10.89, 2.0, 11.01], [-8.14, 5.84, 11.4], [-6.67, 0.26, 12.24], [-6.75, 3.57, 12.41], [-9.44, 0.29, 12.58], [-9.44, 3.58, 12.58], [-10.9, 5.8, 13.44], [-8.09, 1.94, 13.8], [0.0, 3.87, 13.82], [0.0, 0.0, 13.82], [-8.32, 5.8, 13.85], [-5.51, 1.94, 14.21], [-6.97, 7.45, 15.07], [-6.97, 4.16, 15.07], [-9.7, 7.45, 15.33], [-9.7, 4.16, 15.33], [-8.25, 1.94, 16.2], [-5.58, 5.8, 16.55], [-8.2, 3.87, 16.58], [-8.2, 0.0, 16.58], [-10.83, 1.94, 16.61], [-8.16, 5.8, 16.96], [-6.71, 0.29, 17.83], [-6.71, 3.58, 17.83], [-9.44, 0.29, 18.09], [-9.44, 3.58, 18.09], [-10.9, 5.8, 18.95], [-8.09, 1.94, 19.31], [0.0, 3.87, 19.34], [0.0, 0.0, 19.34], [-8.32, 5.8, 19.36], [-5.51, 1.94, 19.72], [-7.01, 7.51, 20.52], [-6.85, 4.08, 20.7], [-9.75, 7.49, 20.89], [-9.59, 4.17, 20.71], [-8.28, 1.93, 21.79], [-5.53, 5.75, 22.07], [-8.23, 3.86, 22.1], [-8.2, 0.01, 22.07], [-10.93, 1.99, 22.13], [-8.14, 5.82, 22.34], [-6.61, 0.2, 23.22], [-6.95, 3.63, 23.61], [-9.41, 0.15, 23.72], [-9.76, 3.77, 23.29], [-10.92, 5.87, 24.65], [-8.21, 1.92, 24.92], [-10.79, 3.92, 24.93], [-0.14, 0.07, 24.79], [-8.17, 5.86, 24.73], [-5.7, 2.12, 25.55], [-7.24, 7.62, 25.8], [-9.1, 4.08, 25.89], [-9.49, 4.08, 48.07], [-8.39, 1.77, 48.78], [-9.24, 0.57, 46.56], [-1.0, 0.63, 46.48], [-9.25, 4.43, 44.36], [-8.31, 1.89, 44.41], [-9.24, 0.57, 42.3], [-1.0, 0.62, 42.3], [-9.24, 4.44, 40.2], [-8.29, 1.91, 40.2], [-9.24, 0.57, 38.1], [-8.29, 5.78, 38.1], [-9.24, 4.44, 36.0], [-8.29, 1.91, 36.0], [-9.24, 0.57, 33.9], [-1.0, 0.62, 33.9], [-9.23, 4.42, 31.83], [-8.25, 1.91, 31.89], [-9.22, 0.45, 29.93], [-0.94, 0.67, 29.87], [-9.44, 4.12, 28.04], [-8.42, 1.75, 27.9], [-5.84, 1.5, 48.07], [-4.75, 6.93, 48.78], [-5.59, 5.73, 46.56], [-8.29, 5.79, 46.48], [-5.6, 1.85, 44.36], [-4.66, 7.05, 44.41], [-5.59, 5.73, 42.3], [-8.29, 5.78, 42.3], [-5.59, 1.86, 40.2], [-4.65, 7.07, 40.2], [-5.59, 5.73, 38.1], [-4.65, 3.2, 38.1], [-5.59, 1.86, 36.0], [-4.65, 7.07, 36.0], [-5.59, 5.73, 33.9], [-8.29, 5.78, 33.9], [-5.55, 1.9, 31.76], [-4.68, 7.06, 31.74], [-5.55, 5.78, 29.54], [-8.25, 5.74, 29.73], [-5.79, 1.72, 27.75], [-4.53, 7.14, 27.46], [-2.2, 6.66, 48.07], [-1.1, 4.35, 48.78], [-1.95, 3.15, 46.56], [-4.64, 3.21, 46.48], [-1.95, 7.01, 44.36], [-1.02, 4.47, 44.41], [-1.94, 3.15, 42.3], [-4.65, 3.2, 42.3], [-1.94, 7.02, 40.2], [-1.0, 4.49, 40.2], [-1.94, 3.15, 38.1], [-1.0, 0.62, 38.1], [-1.94, 7.02, 36.0], [-1.0, 4.49, 36.0], [-1.94, 3.15, 33.9], [-4.65, 3.2, 33.9], [-1.99, 6.99, 31.85], [-1.01, 4.47, 31.76], [-1.99, 3.16, 29.64], [-4.66, 3.25, 29.61], [-1.9, 6.94, 27.98], [-1.06, 4.4, 27.48]], "relaxed_positions_A": [[-2.02, 3.74, 7.24], [-3.82, 0.0, 7.22], [-5.35, 5.61, 7.9], [-2.85, 1.83, 8.27], [-5.86, 3.85, 8.22], [-5.33, 7.61, 8.28], [-2.91, 5.69, 8.19], [-10.9, 2.01, 8.41], [-1.52, 7.51, 9.16], [-1.26, 4.1, 9.86], [-4.32, 7.55, 9.92], [-4.05, 4.06, 9.72], [-2.7, 1.89, 10.69], [-0.05, 5.77, 11.04], [-2.72, 3.86, 11.07], [-2.76, 0.0, 11.09], [-5.42, 2.0, 11.01], [-2.67, 5.84, 11.4], [-1.2, 0.26, 12.24], [-1.28, 3.57, 12.41], [-3.97, 0.29, 12.58], [-3.97, 3.58, 12.58], [-5.43, 5.8, 13.44], [-2.62, 1.94, 13.8], [-5.47, 3.87, 13.82], [-5.47, 0.0, 13.82], [-2.85, 5.8, 13.85], [-0.04, 1.94, 14.21], [-1.5, 7.45, 15.07], [-1.5, 4.16, 15.07], [-4.23, 7.45, 15.33], [-4.23, 4.16, 15.33], [-2.78, 1.94, 16.2], [-0.11, 5.8, 16.55], [-2.74, 3.87, 16.58], [-2.74, 0.0, 16.58], [-5.36, 1.94, 16.61], [-2.69, 5.8, 16.96], [-1.24, 0.29, 17.83], [-1.24, 3.58, 17.83], [-3.97, 0.29, 18.09], [-3.97, 3.58, 18.09], [-5.43, 5.8, 18.95], [-2.62, 1.94, 19.31], [-5.47, 3.87, 19.34], [-5.47, 0.0, 19.34], [-2.85, 5.8, 19.36], [-0.04, 1.94, 19.72], [-1.55, 7.47, 20.55], [-1.39, 4.15, 20.72], [-4.28, 7.51, 20.9], [-4.12, 4.15, 20.72], [-2.7, 1.94, 21.76], [-0.06, 5.79, 22.11], [-2.77, 3.88, 22.11], [-2.76, 0.01, 22.12], [-5.44, 1.9, 22.08], [-2.8, 5.81, 22.44], [-1.15, 0.15, 23.22], [-1.52, 3.74, 23.67], [-3.9, 0.29, 23.76], [-4.27, 3.56, 23.31], [-5.47, 5.76, 24.48], [-2.69, 2.02, 25.0], [-5.33, 3.82, 24.81], [-5.58, 7.69, 24.9], [-2.8, 5.79, 24.83], [-10.92, 1.96, 24.98], [-1.67, 7.71, 25.92], [-3.78, 3.93, 25.85], [-7.49, 3.74, 7.24], [-9.29, 0.0, 7.22], [-10.82, 5.61, 7.9], [-8.32, 1.83, 8.27], [-0.39, 3.85, 8.22], [-10.8, 7.61, 8.28], [-8.38, 5.69, 8.19], [-5.43, 2.01, 8.41], [-6.99, 7.51, 9.16], [-6.73, 4.1, 9.86], [-9.79, 7.55, 9.92], [-9.52, 4.06, 9.72], [-8.17, 1.89, 10.69], [-5.52, 5.77, 11.04], [-8.19, 3.86, 11.07], [-8.23, 0.0, 11.09], [-10.89, 2.0, 11.01], [-8.14, 5.84, 11.4], [-6.67, 0.26, 12.24], [-6.75, 3.57, 12.41], [-9.44, 0.29, 12.58], [-9.44, 3.58, 12.58], [-10.9, 5.8, 13.44], [-8.09, 1.94, 13.8], [0.0, 3.87, 13.82], [0.0, 0.0, 13.82], [-8.32, 5.8, 13.85], [-5.51, 1.94, 14.21], [-6.97, 7.45, 15.07], [-6.97, 4.16, 15.07], [-9.7, 7.45, 15.33], [-9.7, 4.16, 15.33], [-8.25, 1.94, 16.2], [-5.58, 5.8, 16.55], [-8.2, 3.87, 16.58], [-8.2, 0.0, 16.58], [-10.83, 1.94, 16.61], [-8.16, 5.8, 16.96], [-6.71, 0.29, 17.83], [-6.71, 3.58, 17.83], [-9.44, 0.29, 18.09], [-9.44, 3.58, 18.09], [-10.9, 5.8, 18.95], [-8.09, 1.94, 19.31], [0.0, 3.87, 19.34], [0.0, 0.0, 19.34], [-8.32, 5.8, 19.36], [-5.51, 1.94, 19.72], [-7.01, 7.51, 20.52], [-6.87, 4.1, 20.68], [-9.74, 7.48, 20.86], [-9.6, 4.16, 20.71], [-8.28, 1.93, 21.78], [-5.54, 5.77, 22.06], [-8.24, 3.87, 22.07], [-8.21, -0.0, 22.06], [-10.93, 1.97, 22.12], [-8.15, 5.81, 22.32], [-6.6, 0.2, 23.22], [-6.95, 3.63, 23.58], [-9.41, 0.15, 23.64], [-9.77, 3.75, 23.29], [-10.91, 5.85, 24.62], [-8.22, 1.91, 24.8], [-10.84, 3.9, 24.89], [-0.12, 0.06, 24.78], [-8.2, 5.84, 24.71], [-5.58, 1.95, 25.41], [-7.27, 7.58, 25.75], [-9.11, 4.04, 25.85], [-9.49, 4.04, 48.01], [-8.4, 1.72, 48.72], [-9.25, 0.53, 46.5], [-1.0, 0.58, 46.42], [-9.25, 4.38, 44.3], [-8.32, 1.84, 44.35], [-9.24, 0.53, 42.24], [-1.01, 0.57, 42.24], [-9.24, 4.4, 40.14], [-8.3, 1.86, 40.14], [-9.24, 0.53, 38.04], [-8.3, 5.73, 38.04], [-9.24, 4.4, 35.94], [-8.3, 1.86, 35.94], [-9.24, 0.53, 33.84], [-1.01, 0.57, 33.84], [-9.23, 4.38, 31.75], [-8.25, 1.87, 31.83], [-9.22, 0.41, 29.88], [-0.95, 0.63, 29.81], [-9.47, 4.04, 27.98], [-8.46, 1.66, 27.8], [-5.85, 1.46, 48.01], [-4.75, 6.88, 48.72], [-5.6, 5.69, 46.5], [-8.3, 5.74, 46.42], [-5.61, 1.8, 44.3], [-4.67, 7.0, 44.35], [-5.59, 5.69, 42.24], [-8.3, 5.73, 42.24], [-5.59, 1.82, 40.14], [-4.65, 7.02, 40.14], [-5.59, 5.69, 38.04], [-4.65, 3.15, 38.04], [-5.59, 1.82, 35.94], [-4.65, 7.02, 35.94], [-5.59, 5.69, 33.84], [-8.3, 5.73, 33.84], [-5.55, 1.85, 31.7], [-4.69, 7.01, 31.68], [-5.57, 5.73, 29.48], [-8.26, 5.69, 29.65], [-5.82, 1.64, 27.67], [-4.56, 7.09, 27.41], [-2.2, 6.62, 48.01], [-1.1, 4.3, 48.72], [-1.95, 3.11, 46.5], [-4.65, 3.16, 46.42], [-1.96, 6.96, 44.3], [-1.02, 4.42, 44.35], [-1.95, 3.11, 42.24], [-4.65, 3.15, 42.24], [-1.95, 6.98, 40.14], [-1.01, 4.44, 40.14], [-1.95, 3.11, 38.04], [-1.01, 0.57, 38.04], [-1.95, 6.98, 35.94], [-1.01, 4.44, 35.94], [-1.95, 3.11, 33.84], [-4.65, 3.15, 33.84], [-2.0, 6.95, 31.79], [-1.02, 4.42, 31.69], [-2.01, 3.12, 29.55], [-4.69, 3.19, 29.53], [-1.91, 6.92, 27.9], [-1.07, 4.38, 27.4]], "largest_force_eV_per_A": 0.035}, "notes_on_the_results": {"warnings": ["LaCrO₃'s bare levels, and so the dipole, are those of its partly filled plane, and may be far from a real surface's. So may the line-up, where the crystals hardly bond.", "r²SCAN all but closes InAs's gap, so its edges are less sure."]}, "run_times": ["structure search with the learned potential PET-MAD and D3 (206 atoms): 851 s on 16 vCPUs (AMD EPYC).", "r²SCAN+rVV10 potentials and edges of a bulk crystal in our DFT code, 2 runs (2 to 20 atoms): 4 to 41 s each on 16 vCPUs (AMD EPYC, Intel Xeon).", "HSE06 band edges of a bulk crystal in our DFT code, 2 runs (2 to 20 atoms): 6 to 23 s each on 16 vCPUs (AMD EPYC).", "r²SCAN+rVV10 relaxation of a slab in our DFT code, 7 runs (66 to 206 atoms): 67 to 4,240 s each on 16 vCPUs (AMD EPYC, Intel Xeon).", "r²SCAN+rVV10 single point of a slab in our DFT code, 2 runs (206 atoms): 452 to 853 s each on 60 vCPUs (AMD EPYC).", "r²SCAN+rVV10 single point of a slab in our DFT code, 3 runs (66 to 140 atoms): 49 to 474 s each on 16 vCPUs (AMD EPYC)."]}